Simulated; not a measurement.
{"material": "Pnna BiTaO₄(010) on Pmc2₁ InGaN₂(010) [wurtzite (10-10)]", "family": "junctions of semiconductors and insulators", "design": {"substrate": "InGaN2", "film": "BiTaO4", "fit": 1}, "method": "One abrupt interface between two stoichiometric slabs in vacuum, at 0 K, with the film strained to the substrate. Indices are on the axes of each space group's standard setting. Each crystal was relaxed beforehand in r²SCAN+rVV10 in VASP. The learned potential PET-MAD ranked its faces and endings, and with D3 chose the arrangement, and but for magnetic metals and some other magnets set the film's thinning and inner displacements and each slab's far face, which DFT holds as they are. r²SCAN+rVV10 in our DFT code (PAW, 480 eV, dipole correction) relaxed up to 6 Å on each side of the interface, and the same atoms of each slab alone, for up to three pairs of endings. The values are those of the pair with the highest work of separation less the cost of its two cuts, which is the potential's less what the bare slabs gain in DFT. Band edges are those of the unstrained bulk crystals in HSE06, plus any spin–orbit shift from r²SCAN in VASP, lined up by the atoms' potentials in each slab's middle, and followed to the interface along any field there.", "check_against_measurements": {"summary": "The valence offsets were compared with published measurements on 103 pairs, whatever face was measured, and the conduction offsets on 40, many of them derived from measured gaps. They were 0.91 and 0.93 eV off (root mean square). Half of the valence offsets were within 0.38 eV, but 19 missed by over 1 eV, and the worst by 3.9 eV. Sorted afterwards, those with a face that is said to be made neutral by a partly filled plane, or with a warning of a field, did no better than predicting no change, and those with a gap of over 6 eV were about 1.2 eV off. The work and the dipole are unchecked. About a fifth of the library was added after this comparison: most of its magnets, ordered alloys and semimetals, every crystal of over 24 atoms, and those with Pr, Nd or a noble gas.", "properties": {"valence offset": {"bar": "missed, with a mean error in a change of 0.92 eV, against a bar of 0.35 and 1.76 for predicting no change", "least_change_taken_as_resolved": "0.95 eV"}, "conduction offset": {"bar": "missed, with a mean error in a change of 0.70 eV, against a bar of 0.35 and 1.42 for predicting no change", "least_change_taken_as_resolved": "0.95 eV"}}}, "warnings": ["Under this face, InGaN₂'s ordered cell has planes with unlike shares of In and Ga, where a random alloy's are alike. So its bare levels and the values belong to this ordering and ending, and needn't be the alloy's.", "InGaN₂ is a small ordered cell, which stands for a crystal whose mixed atoms are usually disordered. Its gap and band edges may differ from a random one's by a few tenths of an eV.", "Nothing tests how far the two crystals would react in time, or whether this interface could be grown. Other faces, endings or oxygen contents can give very different values."], "caution": "Some of these results are doubtful; see the notes after them.", "substrate": {"formula": "InGaN2", "space_group": "Pmc2_1", "lattice_lengths_A": [3.341, 5.848, 5.45], "face": "(010)", "cells_in_the_ending": 1, "outer_planes_before_relaxing": "InN, GaN at 1.0 Å, GaN at 2.8 Å", "on_the_relaxed_bare_face": "each element's outermost atom lies at a depth of 0.0 Å for N, 0.2 Å for In and 0.8 Å for Ga", "hse06_gap_eV": 1.59, "r2scan_rvv10_gap_without_spin_orbit_coupling_eV": 0.82, "spin_orbit_coupling_included": true, "bare_ionisation_energy_eV": 5.82, "bare_electron_affinity_eV": 4.23}, "film": {"formula": "BiTaO4", "space_group": "Pnna", "lattice_lengths_A": [5.634, 11.756, 4.963], "face": "(010)", "cells_in_the_ending": 1, "outer_planes_before_relaxing": "Bi, O₂ at 1.1 Å, O₂ at 2.3 Å, Ta₂ at 2.9 Å (the cut goes through a plane of Bi₂, and leaves it partly filled, with Bi)", "on_the_relaxed_bare_face": "each element's outermost atom lies at a depth of 0.0 Å for Bi, 0.6 Å for O and 2.4 Å for Ta", "note": "The lattice lengths are the unstrained crystal's, and the bare levels the strained film's.", "hse06_gap_eV": 4.21, "r2scan_rvv10_gap_without_spin_orbit_coupling_eV": 3.47, "spin_orbit_coupling_included": true, "bare_ionisation_energy_eV": 5.57, "bare_electron_affinity_eV": 1.36}, "fit": "2 cells of BiTaO₄(010) on 3 of InGaN₂(010), with [100] along [001], in 54.6 Å² and 192 atoms; the film is strained by +1.0% and −3.3% in the plane and +0.6% along its normal", "values": {"valence_offset_eV": -1.27, "conduction_offset_eV": 1.35, "work_of_separation_J_per_m2": 1.21, "shortest_distance_across_A": 2.21, "interface_dipole_eV": -1.52, "alignment": "straddling (type I), with the lower conduction edge in InGaN₂ and the higher valence edge in InGaN₂"}, "standard_errors": {}, "definitions": {"valence_offset_eV": "The film's valence edge less the substrate's.", "conduction_offset_eV": "The film's conduction edge less the substrate's.", "work_of_separation_J_per_m2": "The energy to part the interface into two relaxed slabs, with the film still strained.", "shortest_distance_across_A": "The shortest distance between an atom of the substrate and one of the film.", "interface_dipole_eV": "How far joining raises the film's levels against the substrate's, from where a common vacuum level puts them."}, "search": ["the learned potential PET-MAD, with D3's dispersion, relaxed 32 placings of 2 pairs of endings, and has a work of separation of 1.15 J/m² for this one", "InGaN₂ ends, before relaxing and in one cell of its face, in InN, GaN at 1.0 Å, GaN at 2.8 Å", "BiTaO₄ ends, before relaxing and in one cell of its face, in Bi, O₂ at 1.1 Å, O₂ at 2.3 Å, Ta₂ at 2.9 Å (the cut goes through a plane of Bi₂, and leaves it partly filled, with Bi)", "InGaN₂'s indices are on its ordered cell's axes, and its (010) is the (10-10) face of its parent wurtzite"], "other_endings": ["in the same DFT with InGaN₂ ending in GaN, InN at 1.0 Å, which ranks 0.37 J/m² behind: valence offset −0.47 eV, conduction offset +2.15 eV, dipole −1.47 eV and work of separation 0.89 J/m², with a bare ionisation energy of 6.56 eV for InGaN₂ and O–Ga nearest across (its joined cell's furthest atom, of Bi, moved 0.98 Å)"], "bonding": "shortest distance across 2.21 Å (Bi–N, the film's atom first); contacts within 1.17 times their covalent radii and 0.7 Å of both atoms' shortest: Bi–N 3.7 per nm² at 2.21–2.29 Å, O–In 5.5 per nm² at 2.23–2.41 Å, Bi–Ga 1.8 per nm² at 2.92 Å", "structure": {"cell_A": [[0.0, 5.45, 0.0], [-10.023, 0.0, 0.0], [0.0, 0.0, 60.48]], "symbols": "In N Ga N N Ga N In In N Ga N N Ga N In In N Ga N N Ga N In In N Ga N N Ga N In In N Ga N N Ga N In In N Ga N N Ga N In In N Ga N N Ga N In In N Ga N N Ga N In In N Ga N N Ga N In In N Ga N N Ga N In In N Ga N N Ga N In In N Ga N N Ga N In Bi O O O O Ta Ta O O O O Bi Bi O O O O Ta Ta O O O O Bi Bi O O O O Ta Ta O O O O Bi Bi O O O O Ta Ta O O O O Bi Bi O O O O Ta Ta O O O O Bi Bi O O O O Ta Ta O O O O Bi Bi O O O O Ta Ta O O O O Bi Bi O O O O Ta Ta O O O O Bi", "substrate_atoms": 96, "positions_from_the_learned_potential_A": [[-6.68, 5.25, 7.76], [-6.68, 3.22, 7.53], [-5.01, 2.71, 8.37], [-5.01, 0.78, 8.57], [-5.01, 3.5, 10.22], [-5.01, 5.43, 10.4], [-6.68, 0.57, 11.25], [-6.68, 2.74, 11.29], [-6.68, 5.45, 13.33], [-6.68, 3.28, 13.4], [-5.01, 2.72, 14.3], [-5.01, 0.77, 14.4], [-5.01, 3.5, 16.08], [-5.01, 5.44, 16.18], [-6.68, 0.55, 17.09], [-6.68, 2.72, 17.15], [-6.68, 5.45, 19.18], [-6.68, 3.28, 19.24], [-5.01, 2.72, 20.15], [-5.01, 0.77, 20.25], [-5.01, 3.5, 21.93], [-5.01, 5.44, 22.03], [-6.68, 0.55, 22.94], [-6.68, 2.72, 23.0], [-6.69, 5.43, 25.0], [-6.67, 3.27, 25.11], [-4.98, 2.73, 26.02], [-5.01, 0.8, 25.99], [-4.95, 3.54, 27.82], [-4.92, 0.04, 27.73], [-6.65, 0.53, 28.66], [-6.59, 2.62, 28.8], [-3.34, 5.25, 7.76], [-3.34, 3.22, 7.53], [-1.67, 2.71, 8.37], [-1.67, 0.78, 8.57], [-1.67, 3.5, 10.22], [-1.67, 5.43, 10.4], [-3.34, 0.57, 11.25], [-3.34, 2.74, 11.29], [-3.34, 5.45, 13.33], [-3.34, 3.28, 13.4], [-1.67, 2.72, 14.3], [-1.67, 0.77, 14.4], [-1.67, 3.5, 16.08], [-1.67, 5.44, 16.18], [-3.34, 0.55, 17.09], [-3.34, 2.72, 17.15], [-3.34, 5.45, 19.18], [-3.34, 3.28, 19.24], [-1.67, 2.72, 20.15], [-1.67, 0.77, 20.25], [-1.67, 3.5, 21.93], [-1.67, 5.44, 22.03], [-3.34, 0.55, 22.94], [-3.34, 2.72, 23.0], [-3.34, 5.44, 24.97], [-3.33, 3.29, 25.1], [-1.7, 2.71, 26.06], [-1.69, 0.77, 26.02], [-1.73, 3.48, 27.91], [-1.8, 5.45, 27.78], [-3.38, 0.65, 28.73], [-3.4, 2.76, 29.19], [-0.0, 5.25, 7.76], [-10.02, 3.22, 7.53], [-8.35, 2.71, 8.37], [-8.35, 0.78, 8.57], [-8.35, 3.5, 10.22], [-8.35, 5.43, 10.4], [-10.02, 0.57, 11.25], [-10.02, 2.74, 11.29], [0.0, 5.45, 13.33], [0.0, 3.28, 13.4], [-8.35, 2.72, 14.3], [-8.35, 0.77, 14.4], [-8.35, 3.5, 16.08], [-8.35, 5.44, 16.18], [0.0, 0.55, 17.09], [0.0, 2.72, 17.15], [0.0, 5.45, 19.18], [0.0, 3.28, 19.24], [-8.35, 2.72, 20.15], [-8.35, 0.77, 20.25], [-8.35, 3.5, 21.93], [-8.35, 5.44, 22.03], [0.0, 0.55, 22.94], [0.0, 2.72, 23.0], [-0.0, 5.43, 25.02], [-0.01, 3.26, 25.13], [-8.34, 2.68, 26.0], [-8.34, 0.74, 26.07], [-8.31, 3.43, 27.83], [-8.32, 5.38, 27.84], [-0.03, 0.5, 28.51], [-10.0, 2.6, 28.79], [-2.9, 2.79, 52.95], [-9.64, 3.59, 52.23], [-3.72, 0.96, 52.41], [-1.84, 4.76, 51.22], [-1.89, 2.2, 51.18], [-3.08, 0.57, 50.62], [-0.46, 3.41, 50.51], [-9.32, 4.82, 49.79], [-4.38, 2.02, 49.87], [-1.38, 3.67, 48.74], [-2.22, 0.96, 48.84], [-2.96, 2.81, 47.63], [-0.7, 0.08, 47.62], [-2.25, 4.66, 46.46], [-1.41, 1.93, 46.46], [-4.33, 3.45, 45.34], [-9.35, 0.73, 45.34], [-0.58, 2.19, 44.67], [-3.08, 4.91, 44.67], [-1.85, 3.44, 44.0], [-1.81, 0.72, 43.99], [-3.92, 4.66, 42.88], [-9.76, 1.94, 42.88], [-3.2, 2.82, 41.71], [-0.45, 0.1, 41.71], [-9.77, 3.7, 40.54], [-3.92, 0.98, 40.54], [-1.84, 4.89, 39.43], [-1.82, 2.16, 39.42], [-3.08, 0.72, 38.76], [-0.57, 3.44, 38.75], [-9.38, 4.92, 38.08], [-4.31, 2.2, 38.08], [-1.42, 3.69, 36.97], [-2.24, 0.97, 36.96], [-2.96, 2.81, 35.79], [-0.7, 0.08, 35.79], [-2.44, 4.78, 34.72], [-1.25, 2.03, 34.71], [-4.0, 3.09, 33.42], [-9.56, 0.43, 33.37], [-0.5, 2.15, 32.88], [-3.02, 4.76, 32.75], [-1.32, 3.77, 32.56], [-2.01, 0.9, 32.34], [-3.34, 4.15, 30.95], [-0.06, 1.95, 30.91], [-0.61, 5.31, 30.54], [-7.91, 2.79, 52.95], [-4.63, 3.59, 52.23], [-8.73, 0.96, 52.41], [-6.85, 4.76, 51.22], [-6.9, 2.2, 51.18], [-8.09, 0.57, 50.62], [-5.47, 3.41, 50.51], [-4.31, 4.82, 49.79], [-9.4, 2.02, 49.87], [-6.39, 3.67, 48.74], [-7.23, 0.96, 48.84], [-7.97, 2.81, 47.63], [-5.71, 0.08, 47.62], [-7.26, 4.66, 46.46], [-6.42, 1.93, 46.46], [-9.34, 3.45, 45.34], [-4.34, 0.73, 45.34], [-5.59, 2.19, 44.67], [-8.09, 4.91, 44.67], [-6.86, 3.44, 44.0], [-6.82, 0.72, 43.99], [-8.94, 4.66, 42.88], [-4.75, 1.94, 42.88], [-8.22, 2.82, 41.71], [-5.47, 0.1, 41.71], [-4.75, 3.7, 40.54], [-8.93, 0.98, 40.54], [-6.85, 4.89, 39.43], [-6.83, 2.16, 39.42], [-8.09, 0.72, 38.76], [-5.59, 3.44, 38.75], [-4.36, 4.92, 38.08], [-9.32, 2.2, 38.08], [-6.43, 3.69, 36.97], [-7.25, 0.97, 36.96], [-7.97, 2.81, 35.79], [-5.71, 0.08, 35.79], [-7.35, 4.74, 34.7], [-6.3, 2.0, 34.61], [-8.9, 3.07, 33.41], [-4.59, 0.41, 32.99], [-5.56, 2.19, 32.82], [-8.11, 4.8, 32.8], [-6.48, 3.73, 32.32], [-7.01, 0.86, 32.18], [-8.69, 4.53, 30.99], [-5.19, 2.07, 30.71], [-5.58, 5.38, 30.59]], "relaxed_positions_A": [[-6.68, 5.25, 7.76], [-6.68, 3.22, 7.53], [-5.01, 2.71, 8.37], [-5.01, 0.78, 8.57], [-5.01, 3.5, 10.22], [-5.01, 5.43, 10.4], [-6.68, 0.57, 11.25], [-6.68, 2.74, 11.29], [-6.68, 5.45, 13.33], [-6.68, 3.28, 13.4], [-5.01, 2.72, 14.3], [-5.01, 0.77, 14.4], [-5.01, 3.5, 16.08], [-5.01, 5.44, 16.18], [-6.68, 0.55, 17.09], [-6.68, 2.72, 17.15], [-6.68, 5.45, 19.18], [-6.68, 3.28, 19.24], [-5.01, 2.72, 20.15], [-5.01, 0.77, 20.25], [-5.01, 3.5, 21.93], [-5.01, 5.44, 22.03], [-6.68, 0.55, 22.94], [-6.68, 2.72, 23.0], [-6.69, 5.43, 25.0], [-6.68, 3.27, 25.11], [-4.98, 2.73, 26.02], [-5.02, 0.79, 25.99], [-4.96, 3.53, 27.82], [-4.94, 0.03, 27.73], [-6.66, 0.52, 28.67], [-6.6, 2.62, 28.8], [-3.34, 5.25, 7.76], [-3.34, 3.22, 7.53], [-1.67, 2.71, 8.37], [-1.67, 0.78, 8.57], [-1.67, 3.5, 10.22], [-1.67, 5.43, 10.4], [-3.34, 0.57, 11.25], [-3.34, 2.74, 11.29], [-3.34, 5.45, 13.33], [-3.34, 3.28, 13.4], [-1.67, 2.72, 14.3], [-1.67, 0.77, 14.4], [-1.67, 3.5, 16.08], [-1.67, 5.44, 16.18], [-3.34, 0.55, 17.09], [-3.34, 2.72, 17.15], [-3.34, 5.45, 19.18], [-3.34, 3.28, 19.24], [-1.67, 2.72, 20.15], [-1.67, 0.77, 20.25], [-1.67, 3.5, 21.93], [-1.67, 5.44, 22.03], [-3.34, 0.55, 22.94], [-3.34, 2.72, 23.0], [-3.35, 5.44, 24.98], [-3.33, 3.28, 25.1], [-1.7, 2.7, 26.07], [-1.7, 0.76, 26.03], [-1.73, 3.47, 27.91], [-1.81, 5.44, 27.79], [-3.39, 0.64, 28.74], [-3.41, 2.76, 29.18], [-0.0, 5.25, 7.76], [-10.02, 3.22, 7.53], [-8.35, 2.71, 8.37], [-8.35, 0.78, 8.57], [-8.35, 3.5, 10.22], [-8.35, 5.43, 10.4], [-10.02, 0.57, 11.25], [-10.02, 2.74, 11.29], [0.0, 5.45, 13.33], [0.0, 3.28, 13.4], [-8.35, 2.72, 14.3], [-8.35, 0.77, 14.4], [-8.35, 3.5, 16.08], [-8.35, 5.44, 16.18], [0.0, 0.55, 17.09], [0.0, 2.72, 17.15], [0.0, 5.45, 19.18], [0.0, 3.28, 19.24], [-8.35, 2.72, 20.15], [-8.35, 0.77, 20.25], [-8.35, 3.5, 21.93], [-8.35, 5.44, 22.03], [0.0, 0.55, 22.94], [0.0, 2.72, 23.0], [-0.0, 5.44, 25.03], [-0.01, 3.26, 25.14], [-8.34, 2.68, 26.01], [-8.34, 0.74, 26.08], [-8.32, 3.43, 27.84], [-8.33, 5.38, 27.86], [-0.04, 0.5, 28.51], [-10.01, 2.6, 28.8], [-2.89, 2.8, 52.97], [-9.63, 3.6, 52.25], [-3.71, 0.96, 52.42], [-1.84, 4.77, 51.24], [-1.88, 2.21, 51.2], [-3.07, 0.58, 50.64], [-0.46, 3.42, 50.52], [-9.32, 4.82, 49.81], [-4.38, 2.03, 49.89], [-1.37, 3.68, 48.76], [-2.21, 0.97, 48.86], [-2.95, 2.82, 47.64], [-0.69, 0.09, 47.64], [-2.24, 4.67, 46.47], [-1.41, 1.94, 46.47], [-4.32, 3.46, 45.36], [-9.35, 0.74, 45.35], [-0.57, 2.2, 44.68], [-3.08, 4.92, 44.68], [-1.84, 3.45, 44.01], [-1.8, 0.72, 44.01], [-3.92, 4.67, 42.9], [-9.75, 1.95, 42.9], [-3.2, 2.83, 41.72], [-0.45, 0.11, 41.72], [-9.76, 3.71, 40.56], [-3.91, 0.99, 40.56], [-1.83, 4.9, 39.45], [-1.81, 2.17, 39.44], [-3.07, 0.72, 38.77], [-0.57, 3.45, 38.77], [-9.37, 4.93, 38.1], [-4.3, 2.21, 38.1], [-1.42, 3.7, 36.98], [-2.23, 0.97, 36.98], [-2.95, 2.82, 35.81], [-0.69, 0.09, 35.81], [-2.44, 4.78, 34.74], [-1.24, 2.03, 34.73], [-4.01, 3.11, 33.46], [-9.53, 0.45, 33.42], [-0.5, 2.14, 32.89], [-3.02, 4.72, 32.77], [-1.29, 3.78, 32.59], [-1.98, 0.89, 32.36], [-3.31, 4.12, 30.98], [-0.05, 1.94, 30.93], [-0.61, 5.31, 30.55], [-7.9, 2.8, 52.97], [-4.62, 3.6, 52.25], [-8.72, 0.96, 52.42], [-6.85, 4.77, 51.24], [-6.89, 2.21, 51.2], [-8.08, 0.58, 50.64], [-5.47, 3.42, 50.52], [-4.31, 4.82, 49.81], [-9.39, 2.03, 49.89], [-6.38, 3.68, 48.76], [-7.22, 0.97, 48.86], [-7.97, 2.82, 47.64], [-5.71, 0.09, 47.64], [-7.26, 4.67, 46.47], [-6.42, 1.94, 46.47], [-9.34, 3.46, 45.36], [-4.34, 0.74, 45.35], [-5.58, 2.2, 44.68], [-8.09, 4.92, 44.68], [-6.86, 3.45, 44.01], [-6.82, 0.72, 44.01], [-8.93, 4.67, 42.9], [-4.74, 1.95, 42.9], [-8.21, 2.83, 41.72], [-5.46, 0.11, 41.72], [-4.75, 3.71, 40.56], [-8.93, 0.99, 40.56], [-6.84, 4.9, 39.45], [-6.83, 2.17, 39.44], [-8.08, 0.72, 38.77], [-5.58, 3.45, 38.77], [-4.36, 4.93, 38.1], [-9.31, 2.21, 38.1], [-6.43, 3.7, 36.98], [-7.25, 0.97, 36.98], [-7.97, 2.82, 35.81], [-5.71, 0.09, 35.81], [-7.33, 4.74, 34.72], [-6.3, 2.0, 34.63], [-8.89, 3.07, 33.45], [-4.55, 0.44, 32.95], [-5.58, 2.19, 32.82], [-8.1, 4.79, 32.81], [-6.46, 3.75, 32.32], [-7.0, 0.87, 32.21], [-8.7, 4.55, 31.01], [-5.21, 2.1, 30.71], [-5.54, 5.41, 30.58]], "largest_force_eV_per_A": 0.065}, "notes_on_the_results": {"warnings": ["BiTaO₄'s bare levels, and so the dipole, are those of its partly filled plane, and may be far from a real surface's. So may the line-up, where the crystals hardly bond.", "The crystals have begun to react or mix, and the values include that. These atoms have lost at least half of their shortest bonds to their own crystal, and are bonded to the other: 1 O of BiTaO₄ (from Bi to In)."]}, "run_times": ["structure search with the learned potential PET-MAD and D3 (192 atoms): 290 s on 16 vCPUs (Intel Xeon).", "r²SCAN+rVV10 potentials and edges of a bulk crystal in our DFT code, 2 runs (8 to 24 atoms): 4 to 6 s each on 16 vCPUs (AMD EPYC).", "HSE06 band edges of a bulk crystal in our DFT code (8 atoms): 22 s on 16 vCPUs (AMD EPYC).", "HSE06 band edges of a bulk crystal in our DFT code (24 atoms): 16 s on 60 vCPUs (AMD EPYC).", "r²SCAN+rVV10 relaxation of a slab in our DFT code, 5 runs (96 to 192 atoms): 93 to 1,207 s each on 16 vCPUs (AMD EPYC, Intel Xeon).", "r²SCAN+rVV10 single point of a slab in our DFT code, 5 runs (96 to 192 atoms): 49 to 319 s each on 16 vCPUs (AMD EPYC, Intel Xeon)."]}